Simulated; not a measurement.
{"property": "local vibrational modes of a defect", "host": "zinc-blende GaAs", "formula": "GaAs", "defect": "an interstitial H", "symbol": "H_i", "charge": "+1", "space_group_of_the_host": "F-43m", "series": ["Local modes of an interstitial atom in zinc-blende GaAs", "Local modes of H_i in zinc-blende GaAs, by charge", "Local modes of H_i(+1) across hosts"], "method": "Every value is calculated by DFT, and not measured, in the plane-wave PAW program VASP 6.6.1, and is in the meta-GGA r²SCAN unless it's under another method's name. The cell has 64 sites, on the lattice of r²SCAN in our DFT code, with a shifted 2×2×2 k-mesh, a cutoff of 500 eV and the PAW files As_GW, Ga_d_GW and H_GW. Its charge has a uniform background, and its forces no correction for that. Each run began with a rough one in PBEsol, from neutral atoms, whose mismatch in charge can set off a BRMIX warning there. The form and spin that it starts from were the lowest at this charge in HSE06, in a search of many sites, shapes and spins in our DFT code, on an earlier build, in which this charge is stable for some Fermi levels. That leaves out states whose carrier spreads into the host's bands. Such a search misses a lower form in about 4% of cases. r²SCAN relaxed that start, and moved the light atom (H#1) by ±0.02 Å along three axes. The other force constants began as the perfect supercell's in r²SCAN, with guessed springs for new bonds. Those that a local mode needs were then calculated, by further moves along it, until at least 95% of it lay along calculated moves. That analysis is by our own code. To compare methods, r²SCAN, the screened hybrid HSE06 and the GGAs PBEsol and RPBE were each set to relax the defect in a cell of 64 sites with one k-point, and to move it there along the highest of those modes, up to three (only the highest of a degenerate set), allowing for a small change in their shape. All keep that one lattice. Each method's own would change its values. A stretch's anharmonic levels solve Schrödinger's equation on r²SCAN's curve along that mode alone. That leaves out its coupling to bends, rotation and the neighbours' own motion, which matters most for H between two atoms or in a strong hydrogen bond. There is no dispersion term, spin–orbit coupling, temperature or zero-point expansion of the lattice.", "lab_check": "For modes of H, r²SCAN passed a check against 43 measured lines, mostly stretches, in Si, Ge, III–V and II–VI compounds and oxides. Taking the anharmonic fundamental where one is given, it was 3.3% off on average and 12% at worst, and its changes between defects in one host were 15% off, with the right sign in all 61 that were over 3%. Ten of those stretches have only a harmonic value, which was 5% too high on average. With the same anharmonic shifts, HSE06 was about 4% off (mostly too high), PBEsol 6% (mostly too low) and RPBE 3%. Over both H and heavier atoms, 45 isotope shifts were 4.6% off. Most of the measured lines were read in abstracts, reviews and tables, and no mode in a gap of the host's bands was among them.", "known_error": "No larger cell was tried in this host. In silicon, a cell of this size with this k-mesh mostly gave wavenumbers up to 3% lower than one of 216 sites, and another structure for H beside Pt or Ag. Harder PAW files at 950 eV changed 115 defects' modes by 0.5% on average and 7% at most. Moving every atom changed three defects' by at most 0.2%. A mode near a band's edge can count as local in one cell and not in another, and one can be missed if it's weakly localised, above all in a gap, or if it lies mostly on a displaced neighbour. Under 1,000 cm⁻¹ HSE06's values, which come from its forces, are now and then rough. ", "definitions": "A local mode here lies outside the perfect crystal's phonon bands (over 1% above their top, or in a gap and 2.5% clear of them), and has at least 30% of its kinetic energy on the light atoms and their neighbours. The defect's other atoms may have modes of their own, which are given apart, and only where they were calculated and lie over 2% above the bands. The point group is that of the atoms within about 3 Å of the defect, to 0.05 Å. Modes that it makes degenerate are given as one, at their mean, since the cell's shape and its k-points can split them, and can lower the point group too. Wavenumbers are harmonic unless they're called anharmonic, and are for each element's commonest isotope. Whether a mode shows in infrared absorption or Raman scattering isn't calculated. A light atom's force constants and own wavenumbers are with every other atom held, along its three principal axes, and aren't lines of a spectrum. Its quartiles are those of the wavenumbers among which its kinetic energy along that axis is shared once all atoms move. Inside the host's bands these are rough, since they rest mostly on the perfect crystal's force constants, and are no sharp lines. A small v is a vacancy.", "structure_in_r²SCAN": {"shape": "One H lies between the sites, with 1 As at 1.54 Å and 1 Ga at 1.84 Å. Of the host's other atoms, these have drawn apart: As–Ga from 2.45 to 3.37 Å.", "point_group": "C3v", "atoms_Å": {"H#1": "0.000 0.000 0.000", "As#2": "0.890 0.879 0.890", "Ga#3": "-1.060 -1.069 -1.058"}, "largest_force_left_eV/Å": 0.01}, "electrons_in_r²SCAN": {"net_spin_μB": 0, "least_gap_within_one_spin_at_the_k_point_eV": 1.59, "energies_of_other_net_spins_above_it_unrelaxed_with_64_sites_and_one_k_point_eV": {"2 μB": 1.57}}, "top_of_the_host's_phonon_bands_in_r²SCAN": "285 cm⁻¹, from the force constants of a perfect cell of 216 sites. Those lack the long-range field of the longest longitudinal optical waves, which may lie higher, or in a gap. Without that field a gap among the optical bands can also close, and a mode in it then isn't listed.", "local_modes": [{"r²SCAN_wavenumber_cm⁻¹": 2106, "degeneracy": 1, "lies": "639% above the host's phonon bands", "motion": "It mainly stretches As#2–H#1.", "shares_of_its_kinetic_energy": {"H#1": 0.99}, "moves_for_a_longest_of_1": {"H#1": "-0.58 -0.57 -0.58"}, "changes_of_bonds_with_those_moves": {"H#1–As#2": 1.01, "H#1–Ga#3": -1.0}, "direction_of_H#1's_move": "0° from a ⟨111⟩ direction", "isotopes_in_r²SCAN": [{"change": "D in place of H at H#1", "wavenumber_cm⁻¹": 1497, "shift_cm⁻¹": -609.6, "ratio_of_H's_to_D's": 1.407}], "anharmonic_in_r²SCAN": {"fundamental_cm⁻¹": "not given, as the stretch pulls on the neighbours too hard for one coordinate to describe it, which makes its harmonic value rough too", "change_in_As#2–H#1_in_Å_and_energy_in_eV": ["-0.323 1.452", "-0.161 0.274", "0.000 0.000", "0.161 0.173", "0.323 0.638", "0.484 1.483"]}, "by_method_with_64_sites_and_one_k_point_cm⁻¹": {"r²SCAN": 2111, "HSE06": 2153, "PBEsol": 2000, "RPBE": 2055}, "methods'_range_as_%_of_their_mean": 7.4}, {"r²SCAN_wavenumber_cm⁻¹": 366, "degeneracy": 2, "split_in_this_cell_into_cm⁻¹": [367, 366], "lies": "28% above the host's phonon bands", "motion": "H#1 moves across its bonds to As#2 and Ga#3: a bend, or wag.", "shares_of_its_kinetic_energy": {"H#1": 0.82, "As#2": 0.05, "Ga#3": 0.03}, "isotopes_in_r²SCAN": [{"change": "D in place of H at H#1", "no_value": "It then mixes with other modes, or no longer counts as local."}], "by_method_with_64_sites_and_one_k_point_cm⁻¹": {"r²SCAN": 385, "HSE06": 372, "PBEsol": 361, "RPBE": 364}, "methods'_range_as_%_of_their_mean": 6.3}], "light_atoms_in_r²SCAN": [{"atom": "H#1", "neighbours_Å": {"As#2": 1.535, "Ga#3": 1.84}, "angle_between_them_°": 179, "principal_axes": [{"axis": "-0.58 -0.57 -0.58", "force_constant_eV/Å²": 16.3, "own_wavenumber_cm⁻¹": 2097, "quartiles_cm⁻¹": [2110, 2110, 2110]}, {"axis": "-0.50 -0.31 0.81", "force_constant_eV/Å²": 0.44, "own_wavenumber_cm⁻¹": 345, "quartiles_cm⁻¹": [370, 370, 370]}, {"axis": "-0.65 0.76 -0.10", "force_constant_eV/Å²": 0.44, "own_wavenumber_cm⁻¹": 345, "quartiles_cm⁻¹": [370, 370, 370]}], "harmonic_zero_point_energy_saved_by_D_meV": 50}], "bonds_by_method_with_64_sites_and_one_k_point_Å": {"H#1–As#2": {"r²SCAN": 1.533, "HSE06": 1.529, "PBEsol": 1.559, "RPBE": 1.55}}, "host_crystal": {"primitive_cell_Å": ["2.8340 -2.8341 0.0000", "-2.8340 0.0000 -2.8340", "2.8340 2.8341 0.0000"], "supercell_matrices": {"64 sites": [[2, 4, 2], [2, 0, 2], [2, 0, -2]]}}, "run_times": ["r²SCAN relaxation, force constants and local modes, in VASP, in the small cell, on a 2×2×2 k-mesh (65 atoms): 3,985 s on 32 vCPUs (AMD EPYC).", "r²SCAN relaxation and displacements, in VASP, in the small cell (65 atoms): 765 s on 16 vCPUs (AMD EPYC).", "HSE06 relaxation and displacements, in VASP, in the small cell (65 atoms): 1,425 s on 32 vCPUs (AMD EPYC).", "PBEsol relaxation and displacements, in VASP, in the small cell (65 atoms): 427 s on 16 vCPUs (Intel Xeon).", "RPBE relaxation and displacements, in VASP, in the small cell (65 atoms): 573 s on 16 vCPUs (AMD EPYC).", "r²SCAN single point at another spin, in VASP, in the small cell (65 atoms): 163 s on 32 vCPUs (Intel Xeon)."]}